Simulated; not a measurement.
{"film": "amorphous In–Ga–Zn oxide (In:Ga:Zn = 4:1:1)", "defect": "an oxygen vacancy", "series": "Oxygen vacancies in amorphous In–Ga–Zn oxide (In:Ga:Zn = 4:1:1), from site to site", "method": "Plane-wave PAW DFT in our DFT code, at the one k-point (¼, ¼, ¼) and at the film's own fixed lattice. r²SCAN found the structures, with the middle of a smooth cutoff at 330 eV in the searches and then at 540 eV. HSE06, DD-PBE0 and HISS are single points at those structures, at 510 eV. DD-PBE0 has 1/ε∞ = 0.257 of exact exchange, by the film's calculated ε∞, and HISS is a double range-separated hybrid. An even number of electrons was relaxed without spin, and then tested for a lower magnetic state in r²SCAN, but in the hybrids only at saddles with a narrow gap. \"HSE06, relaxed\" is no single point, but has each structure converged again in HSE06. At each charge DFT relaxed starting structures about the site, and for a full shell that stayed there a learned potential proposed more. The lowest form at the site was taken, which needn't be the lowest in the cell. Where hops were searched, it then settled, step by step, into any lower minimum that it reaches with its electrons kept, either over less than 0.2 eV or, if that minimum is no hop away, by a way no higher than its lowest hop. Values are for the settled form unless they say otherwise. A vacancy lies at that O site of the perfect film which is left over when all O are matched to those by the least movement, so it can move while trapped electrons stay on some of the same metals. An ionised one often settles at another site, and its main level then includes that move. Annealing, which wasn't done, would let an ionised one find lower sites and the glass close up further about it, and so raise its levels. A hop moves an O or H by over 1.5 Å to another site, or changes what an H is bonded to. It keeps any trapped electrons at every minimum and saddle on its way, and in r²SCAN has a barrier back of at least 0.15 eV. Its barrier is r²SCAN's highest saddle over the start, with no zero-point energy or correction for images. Where it has several, those within 0.1 eV of that one were tested too, and some lower ones, as where its prefactor is large. Its rate adds the waiting time over any of them that lengthens the wait by a quarter or more in some method. An untested one may still be the slowest. A rate is along that one way, and counts no time in any minimum but the start. A hop's end may fall further. A single hop may be undone, so these aren't the activation energies of diffusion. Climbing-image nudged elastic bands (NEBs) ran towards the likeliest neighbouring minima. A saddle was sought at each hump, and any that converged was relaxed down both sides, until saddles, or NEBs with no hump, joined the two ends, or a few rounds had run. The lowest hops found are given, with each sort of end in turn. Rates are from harmonic transition-state theory with quantum modes and no thermal expansion, times Skodje and Truhlar's tunnelling factor for a parabolic barrier. A prefactor is one saddle's rate divided by exp(−barrier/kT), so it includes the zero-point energy, which the barrier leaves out. Every method's rate has r²SCAN's prefactor, in which any other mode within 15 cm⁻¹ of zero counts as 15. The modes are the whole cell's, at the lower cutoff. Structures and charges are r²SCAN's. In, Ga and Zn count as bonded to O within 2.65, 2.35 and 2.5 Å, and to H within 2.45, 2.2 and 2.25. A bond to O is broken or made if it passes that by 0.15 Å on both sides. Coordinates are in Å from the O, the vacant site, the H or the middle of two H.", "film's_making": "The film is modelled by 7 cubic, periodic and stoichiometric cells of 174 atoms, with no surface and no hydrogen of their own. A learned potential cooled each from a melt, at 10 K/ps from 1,900 to 700 K, at no pressure. 1 more of this film's cells was dropped for beginning to crystallise. r²SCAN relaxed the cells to zero pressure, though a cube keeps a shear stress of about 1 GPa, and aged them: it put a vacancy (neutral, and +2) or a proton at each O, or a hydride beside each metal atom, relaxed, undid that and relaxed again, and kept any form that was over 0.04 eV lower with no O–O or metal–metal bond. A wider search can still find lower ones. A sputtered or ALD film isn't made so, and its structure may differ.", "known_errors": "At 34 sites r²SCAN's search was repeated with twice the effort and another seed. Of their 50 lowest barriers, 37 stayed within 0.05 eV. The rest moved by a median of 24%, and three several-fold, mostly as the defect began in another form. At the full cutoff and with opposite finite differences, 12 hops' r²SCAN prefactors moved by 0.08 of a decade (root mean square; 20%), but the harmonic approximation itself wasn't tested. Converged again in cells eight times as large, in r²SCAN at the lower cutoff, 61 barriers moved by 0.10 eV (root mean square; 12% of their mean), and most where the defect rearranges the film widely. Nine more had saddles whose filled level lay over r²SCAN's conduction edge or within 0.3 eV of it, and at least four of those ionised. Even with their electrons kept at the defect, the nine fell by 25% on average (17% in HSE06 at those structures), and two by over 75%. At the same structures, 31 r²SCAN barriers differed in VASP by 0.05 eV (root mean square; 6%). Against the RPA at the same structures, 36 barriers of defects with H were on average 12% lower in r²SCAN, and 7 to 8% in HSE06 and DD-PBE0, while HISS's scattered by 12%. For 24 of bare vacancies, the root mean square difference was 5% in HSE06 and DD-PBE0, 10% in r²SCAN and 14% in HISS. ", "lab_check": "We found no measured barrier or rate that is known to be this defect's, so these values are unchecked. Models of films' anneals and transistors' drift that were built on like calculations have missed their tests against measurements.", "cell": {"atoms": "In48 Ga12 Zn12 O102", "side_Å": 13.16, "film's_density_g/cm³": 6.37}, "site": "cell 1, site 126 (InGaZn2), an O that was chosen at random, apart from its cell's others", "charges": [{"charge": "+2", "start": {"vacant_O_site_in_the_perfect_film": {"its_metals_(and_how_many_O_each_has)": "Ga at 1.84 Å (4 O), Zn at 1.99 Å (4 O), In at 2.19 Å (6 O), Zn at 2.31 Å (5 O)", "Bader_charge_e": -1.3, "electron's_potential_energy_over_the_mean_at_O_eV": -0.27}}, "search": "12 relaxations at neighbouring places, 51 NEBs and 58 saddles", "hops": [{"hop": "the vacancy moves", "saddles_on_the_way": 1, "film's_change": {"furthest_move": "O by 2.06 Å", "move_over_0.5_Å": "3 O, 2 Zn and 1 Ga", "bonds_broken": "2 In–O, 1 Ga–O and 2 Zn–O", "bonds_made": "1 In–O, 1 Ga–O and 2 Zn–O"}, "saddle": {"its_unstable_mode_moves_most": "O", "moving_O's_metals": "Zn at 1.99 Å (4 O), Zn at 2.11 Å (6 O), In at 2.15 Å (5 O)", "atoms_within_3.5_Å_of_the_moving_O_xyz": "O 0.00 0.00 0.00; Zn 0.44 1.63 -1.05; Zn -1.77 -1.05 -0.47; In 1.08 -1.30 1.33; Ga 2.02 -0.78 -1.39; O -0.19 -2.68 0.34; In -1.43 0.72 2.42; O 2.19 0.91 -1.90; O -2.86 -0.13 1.06; O -1.03 -1.87 -2.19; O 2.85 -1.22 0.13; O 0.02 -0.78 3.02; O 1.68 2.62 0.10; O -1.15 2.21 -1.93; O 2.17 0.84 2.52", "imaginary_wavenumber_cm⁻¹": 164}, "end": {"metals_about_the_emptied_site": "InZn3"}, "end_over_the_start_eV": {"r²SCAN": -0.83, "HSE06": -0.74, "DD-PBE0": -0.75, "HISS": -0.7, "HSE06, relaxed": -0.78}, "barrier_eV": {"r²SCAN": 0.37, "HSE06": 0.43, "DD-PBE0": 0.43, "HISS": 0.55, "HSE06, relaxed": 0.41}, "barrier's_range_across_methods": {"eV": 0.18, "percent_of_their_mean": 42}, "zero-point_change_eV": -0.05, "rates": {"100 °C": {"prefactor_THz": 190.0, "log10_of_the_rate_per_second": {"r²SCAN": 9.3, "HSE06": 8.5, "DD-PBE0": 8.4, "HISS": 6.8, "HSE06, relaxed": 8.8}, "range_in_decades": 2.5}, "250 °C": {"prefactor_THz": 170.0, "log10_of_the_rate_per_second": {"r²SCAN": 10.7, "HSE06": 10.1, "DD-PBE0": 10.1, "HISS": 8.9, "HSE06, relaxed": 10.3}, "range_in_decades": 1.8}, "400 °C": {"prefactor_THz": 160.0, "log10_of_the_rate_per_second": {"r²SCAN": 11.4, "HSE06": 11.0, "DD-PBE0": 11.0, "HISS": 10.1, "HSE06, relaxed": 11.2}, "range_in_decades": 1.4}}}, {"hop": "the vacancy moves", "saddles_on_the_way": 4, "at_the_highest": "a rearrangement on the way", "film's_change": {"furthest_move": "O by 3.32 Å", "move_over_0.5_Å": "6 O, 1 Ga, 2 Zn and 2 In", "bonds_broken": "8 In–O, 1 Ga–O and 3 Zn–O", "bonds_made": "3 In–O, 1 Ga–O and 2 Zn–O"}, "saddle": {"its_unstable_mode_moves_most": "Zn", "moving_O's_metals": "Ga at 1.74 Å (3 O), Zn at 1.93 Å (4 O), Zn at 1.99 Å (4 O)", "atoms_within_3.5_Å_of_the_moving_O_xyz": "O 0.00 0.00 0.00; Ga -0.32 -1.63 0.53; Zn -0.24 0.33 -1.88; Zn 0.76 1.21 1.38; Zn -2.32 0.74 1.23; O -0.95 1.69 2.11; O 0.07 -1.89 2.22; O 1.87 2.32 0.28; O 1.01 -1.33 -2.49; O -1.16 2.82 -0.32; O -1.02 -2.92 -0.47; O -1.79 -0.58 -2.55; O 0.51 1.96 -2.56; O 1.94 0.49 2.81"}, "end": {"metals_about_the_emptied_site": "In3"}, "end_over_the_start_eV": {"r²SCAN": -1.17, "HSE06": -1.21, "DD-PBE0": -1.21, "HISS": -1.23, "HSE06, relaxed": -1.24}, "barrier_eV": {"r²SCAN": 0.89, "HSE06": 0.85, "DD-PBE0": 0.84, "HISS": 0.76, "HSE06, relaxed": 0.82}, "barrier's_range_across_methods": {"eV": 0.13, "percent_of_their_mean": 16}, "notes": ["It has no rates, as the start or the saddle has another imaginary mode, or the saddle none."]}, {"hop": "the vacancy moves", "saddles_on_the_way": 5, "at_the_highest": "a rearrangement on the way", "film's_change": {"furthest_move": "O by 2.80 Å", "move_over_0.5_Å": "9 O, 1 Ga, 2 In and 2 Zn", "bonds_broken": "8 In–O, 3 Ga–O and 2 Zn–O", "bonds_made": "4 In–O, 1 Ga–O and 2 Zn–O"}, "saddle": {"its_unstable_mode_moves_most": "O", "moving_O's_metals": "Zn at 2.06 Å (5 O), Ga at 2.10 Å (5 O), In at 2.11 Å (6 O), In at 2.61 Å (6 O)", "atoms_within_3.5_Å_of_the_moving_O_xyz": "O 0.00 0.00 0.00; Zn -1.23 0.61 1.54; Ga 0.96 -1.74 0.68; In 0.48 0.04 -2.06; O 2.30 -0.83 -0.59; Ga 2.43 0.65 0.39; In -1.84 -1.77 -0.51; O 0.46 -1.05 2.36; O -2.21 -1.18 1.52; O -0.26 -2.99 0.03; O -0.94 -1.54 -2.44; O 0.19 1.85 2.43; O -2.63 1.80 0.39; O -1.23 1.30 -2.78; Zn 0.85 3.12 1.06; In -1.72 2.71 -1.31", "imaginary_wavenumber_cm⁻¹": 143}, "end": {"metals_about_the_emptied_site": "In2GaZn"}, "end_over_the_start_eV": {"r²SCAN": -1.14, "HSE06": -1.39, "DD-PBE0": -1.41, "HISS": -1.76, "HSE06, relaxed": -1.39}, "barrier_eV": {"r²SCAN": 0.91, "HSE06": 0.74, "DD-PBE0": 0.73, "HISS": 0.52, "HSE06, relaxed": 0.73}, "barrier's_range_across_methods": {"eV": 0.39, "percent_of_their_mean": 54}, "zero-point_change_eV": 0.06, "other_saddles_that_slow_it": [{"over_r²SCAN's_highest_eV": {"r²SCAN": -0.12, "HSE06": -0.2, "DD-PBE0": -0.2, "HISS": -0.28}, "imaginary_wavenumber_cm⁻¹": 97, "zero-point_change_eV": 0.09, "prefactor_THz": {"100 °C": 0.32, "250 °C": 0.51, "400 °C": 0.63}}, {"over_r²SCAN's_highest_eV": {"r²SCAN": -0.18, "HSE06": -0.05, "DD-PBE0": -0.04, "HISS": 0.13}, "imaginary_wavenumber_cm⁻¹": 148, "zero-point_change_eV": 0.01, "prefactor_THz": {"100 °C": 31.0, "250 °C": 35.0, "400 °C": 37.0}}], "rates": {"100 °C": {"prefactor_THz": 0.86, "log10_of_the_rate_per_second": {"r²SCAN": -0.4, "HSE06": 1.9, "DD-PBE0": 2.1, "HISS": 4.5, "HSE06, relaxed": 2.1}, "range_in_decades": 4.9}, "250 °C": {"prefactor_THz": 1.2, "log10_of_the_rate_per_second": {"r²SCAN": 3.2, "HSE06": 5.0, "DD-PBE0": 5.1, "HISS": 6.9, "HSE06, relaxed": 5.0}, "range_in_decades": 3.6}, "400 °C": {"prefactor_THz": 1.5, "log10_of_the_rate_per_second": {"r²SCAN": 5.2, "HSE06": 6.6, "DD-PBE0": 6.7, "HISS": 8.1, "HSE06, relaxed": 6.7}, "range_in_decades": 2.9}}, "notes": ["Its rates count the other saddles given too, while the barrier and the prefactor beside them are those of r²SCAN's highest alone. A height over it is from single points at both saddles, as the search left them, with spin tested only at a narrow gap. Relaxed HSE06 takes HSE06's."]}]}, {"charge": "0", "start": {"vacant_O_site_in_the_perfect_film": {"its_metals_(and_how_many_O_each_has)": "Ga at 1.84 Å (4 O), Zn at 1.99 Å (4 O), In at 2.19 Å (6 O), Zn at 2.31 Å (5 O)", "Bader_charge_e": -1.3, "electron's_potential_energy_over_the_mean_at_O_eV": -0.27}, "trapped_electrons": {"of_the_highest_filled_level": "Ga with 3 O has 17% (and gains 0.67 e), In with 4 O has 12% (and gains 0.54 e)", "closest_of_those_metals": "Ga–In at 2.80 Å, against 3.70 in the perfect film"}}, "search": "13 relaxations at neighbouring places, 18 NEBs and 17 saddles", "ionising": "It can give electrons to the conduction band. In r²SCAN the lowest such way found has its top 0.65 eV over the start. That is only an upper bound, and has no rate, since the band lies well over its true edge at this k-point. That way is lower than any hop that was found at this charge, so in r²SCAN it would probably ionise first.", "hops": [{"hop": "the vacancy moves", "saddles_on_the_way": 1, "film's_change": {"furthest_move": "O by 2.54 Å", "move_over_0.5_Å": "8 O, 3 Zn and 2 In", "bonds_broken": "1 In–O, 1 Ga–O and 3 Zn–O", "bonds_made": "5 In–O, 1 Ga–O and 4 Zn–O"}, "saddle": {"its_unstable_mode_moves_most": "O", "moving_O's_metals": "Zn at 1.93 Å (4 O), In at 2.09 Å (5 O), Zn at 2.12 Å (4 O), Zn at 2.40 Å (5 O)", "atoms_within_3.5_Å_of_the_moving_O_xyz": "O 0.00 0.00 0.00; Zn 0.21 1.68 -0.92; In 0.51 -0.74 1.89; Zn -0.10 -1.21 -1.73; Zn -2.26 0.22 -0.77; O -1.84 -1.71 -0.82; Ga 2.68 -0.96 -0.61; O 0.10 0.50 -2.86; O -1.68 2.05 -1.30; O 2.02 2.10 -1.06; O 2.06 0.62 2.28; O -0.70 -2.37 2.12", "imaginary_wavenumber_cm⁻¹": 212}, "end": {"trapped_electrons": {"of_the_highest_filled_level": "Ga with 3 O has 23% (and gains 0.68 e), In with 4 O has 17% (and gains 0.53 e)", "closest_of_those_metals": "Ga–In at 2.64 Å, against 3.37 in the perfect film"}, "metals_about_the_emptied_site": "InGaZn"}, "end_over_the_start_eV": {"r²SCAN": -0.31, "HSE06": -0.05, "DD-PBE0": -0.04, "HISS": 0.27, "HSE06, relaxed": -0.07}, "barrier_eV": {"r²SCAN": 2.24, "HSE06, relaxed": 2.62}, "barrier's_range_across_methods": {"eV": 0.38, "percent_of_their_mean": 16}, "zero-point_change_eV": -0.08, "notes": ["At the saddle, in HSE06, DD-PBE0 and HISS, the electrons lie in the conduction band, so there is no value.", "At the saddle, in r²SCAN and relaxed HSE06, the highest filled level lies over the conduction edge or within 0.3 eV of it, so in a larger cell the band may take its electrons.", "At the saddle, in HSE06, DD-PBE0 and HISS, two electrons are unpaired, though the structure was found without spin.", "At the saddle, the program warns of gap_may_close in HSE06, DD-PBE0 and HISS."]}]}], "note_on_the_runs": "A run of rough relaxations has up to four, with the time of all and the steps of the longest.", "run_times": ["rough r²SCAN relaxations of a search, in our DFT code, 7 runs (173 atoms): 108 to 467 s each on 8 vCPUs (AMD EPYC).", "rough r²SCAN bands, with their saddles and descents, in our DFT code, 69 runs (173 atoms): 145 to 2,091 s each on 8 vCPUs (AMD EPYC, Intel Xeon).", "r²SCAN saddle search and single point, in our DFT code, 6 runs (173 atoms): 300 to 1,168 s each on 8 vCPUs (AMD EPYC, Intel Xeon).", "single points in HSE06, DD-PBE0, HISS, with the search for lower states, in our DFT code, 8 runs (173 atoms): 42 to 276 s each on one H200.", "HSE06 saddle search and single point, in our DFT code, 4 runs (173 atoms): 31 to 39 s each on one H200.", "r²SCAN relaxation and single point, in our DFT code, 4 runs (173 atoms): 226 to 350 s each on 8 vCPUs (AMD EPYC).", "HSE06 relaxation and single point, in our DFT code, 4 runs (173 atoms): 21 to 31 s each on one H200.", "the whole cell's rough r²SCAN force constants, by finite differences, in our DFT code, 6 runs (173 atoms): 176 to 231 s each on one H200.", "the whole cell's rough r²SCAN force constants, by finite differences, in our DFT code, 3 runs (173 atoms): 188 to 225 s each on one H100.", "single points in r²SCAN, HSE06, DD-PBE0, HISS, with the search for lower states, in our DFT code, 4 runs (173 atoms): 41 to 45 s each on one H100."]}